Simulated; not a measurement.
{"formula": "Y3Mg3CuSn2", "space_group": "P-62m", "property": "orbital make-up of the electronic states", "method": {"name": "r²SCAN, with Löwdin's projections of the states", "program": "our DFT code", "known_error": "In our tests on 61 crystals, our DFT code and VASP agreed within 0.05 eV on a centre and 1 point on a share nine times in ten, but another choice of orbitals often changes a share by 10 to 60% of itself, and typically moves a centre by 0.1 eV, or by 0.3 for an early metal's d and 0.7 for a metal's p."}, "notes": ["Our DFT code projects the states on free atoms' orbitals, made orthogonal by Löwdin's method, and our own script averages over energy, so counts and shares are approximate.", "A shell's centre is the mean energy of the middle 80% of its filled states, over all its element's atoms, and its marks are the means around their 10% and 90% points. Its count includes its share of the bonds, so a formally empty shell has one too.", "Energies are from the Fermi level, and states are counted down to −12 eV, or −17 for Y 4d, Sn 5s and Sn 5p. A shell may have gaps between its marks, so its centre is a mean and needn't be a level. Weight in a distant band can pull a mark far out, and the centre too.", "Densities of states are of both spins, and are converged to about 5%, except beside narrow peaks and in dips. Those at the Fermi level are averaged over about 0.1 eV, so beside a steep edge they take in its tail.", "The rest of the states lies in shells that aren't named, such as most elements' outer s, or in no orbital, as between the atoms. Most metals' empty p shells aren't projected on, so their neighbours' counts and shares take in part of that weight.", "The d shell of Y is wide enough to take in part of the neighbours' states, so its weight in the filled states and at the Fermi level can be too high.", "These states are calculated without spin–orbit coupling, which would split Sn 5p."], "values": {"filled_shells": {"Y 4d": {"electrons_per_atom": 2.3, "centre_eV": -1.9, "lower_mark_eV": -5.3, "upper_mark_eV": -0.4}, "Cu 3d": {"electrons_per_atom": 9.8, "centre_eV": -3.18, "lower_mark_eV": -3.5, "upper_mark_eV": -2.9}, "Sn 5s": {"electrons_per_atom": 1.4, "centre_eV": -7.87, "lower_mark_eV": -8.6, "upper_mark_eV": -5.3}, "Sn 5p": {"electrons_per_atom": 3.6, "centre_eV": -2.42, "lower_mark_eV": -4.1, "upper_mark_eV": -1.1}}, "states_at_the_fermi_level_per_eV_per_atom": 0.3, "mean_states_per_eV_per_atom_in_ranges_from_the_fermi_level": {"−1.5 to 0 eV": 0.48, "−0.3 to 0 eV": 0.29, "0 to 0.3 eV": 0.42, "0 to 1.5 eV": 0.56}, "shares_at_the_fermi_level_percent": {"Y 4d": 65, "Sn 5p": 10, "Cu 3d": 1, "the rest": 24}, "states_at_the_fermi_level_per_eV_per_atom_of_its_element": {"Y 4d": 0.58, "Cu 3d": 0.025, "Sn 5s": 0.002, "Sn 5p": 0.13}}, "structure": {"cell": {"a": 7.466, "c": 4.437}, "sites": [["Y", "3f", 0.4041, 0, 0], ["Mg", "3g", 0.7671, 0, 0.5], ["Cu", "1a", 0, 0, 0], ["Sn", "2d", "1/3", "2/3", 0.5]], "relaxed_in": "r²SCAN", "starting_structure": "a guess, made by putting other elements into another crystal's structure, and relaxing or resizing it with learned potentials"}, "ground_state": {"method": "r²SCAN", "program": "our DFT code", "energy_above_hull_meV_per_atom": 0, "magnetic_order": "none"}, "notes_on_the_results": {"notes": ["Within 1.5 eV of the Fermi level the density of states, per eV and atom and averaged over about 0.1 eV, is highest (0.85) at −1.00 eV. It stays above half of that from −1.93 to −0.58 eV, which reaches beyond those 1.5 eV. Within 1.5 eV of the Fermi level it is lowest (0.26) at −0.05 eV."]}, "run_times": {"this_property": ["Our DFT code, r²SCAN single point with density of states (9 atoms, 288 k-points, 1,500-point k-mesh for the density of states): 28 s on 16 vCPUs (AMD EPYC)."]}}